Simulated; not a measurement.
{"series": "Guests on Y's site in YAl3N4 (Cm)", "what_changes": "the guest", "about": "These values are gathered from the members' own records, and the series may have further members that aren't given here. A pair of members is compared in the methods that have both. The methods disagree on it if two put it in opposite orders, each by more than any stated margin, and it's otherwise too close to tell if one is within that margin. Signs are counted likewise. A percentage is null where the mean size is within the margin. Agreement between methods doesn't show that they're right.", "quantities": [{"quantity": "the donor level, at which it stops being positive, in eV below the conduction-band bottom", "methods_and_checks": ["Each member is one guest atom in a supercell at one k-point, corrected for the cell's size, and usually by a larger cell in r²SCAN, which in narrow gaps has four. With VASP its structures were searched for in PBEsol and relaxed in r²SCAN, with rVV10 where that is named. The hybrids HSE06 and DD-RSH-CAM, in our DFT code, start mainly from those and from each other's, and r²SCAN's levels are set against HSE06's band edges, so the three aren't independent. Spin–orbit coupling is left out. Where an element has several sites, members may be on different ones. A value that isn't settled is left out, and the members' own records have further doubts. On 104 measured levels r²SCAN was 14% of the gap off on average, which passed our mark. It missed on 3d metals on a site and in Ge. On 105 measured levels HSE06 was 13% of the gap off on average, which passed our mark. It missed on 3d metals on a site, on interstitials and in Ge. On 98 measured levels DD-RSH-CAM was 16% of the gap off on average, which passed our mark. It missed on 3d metals on a site, on interstitials, in Ge, on single acceptors, on interstitial hydrogen and on 3d metals. The tests of the method as it's run here weren't blind: the calculation, and our rules for which values count, were refined after results on those cases had been seen, though nothing was fitted to them. In earlier blind tests against measurement, all three passed our mark on hydrogen and missed it on single donors, and r²SCAN passed it on 3d metals and missed it on single acceptors. A level in the gap is never negative, so the tally of signs says nothing here."], "members": [{"member": "Li", "r²SCAN": 2.53, "HSE06": 2.58, "DD-RSH-CAM": 2.59}, {"member": "Be", "note": "It is (+1/−1) in HSE06 and DD-RSH-CAM.", "r²SCAN": 2.22, "HSE06": 2.19, "DD-RSH-CAM": 2.3}, {"member": "B", "note": "It is (+2/0) in r²SCAN and HSE06.", "r²SCAN": 2.64, "HSE06": 2.63, "DD-RSH-CAM": 2.72}, {"member": "C", "note": "It is (+1/−1) in each method.", "r²SCAN": 0.81, "HSE06": 0.78, "DD-RSH-CAM": 0.8}, {"member": "Mg", "r²SCAN": 3.13, "HSE06": 2.99, "DD-RSH-CAM": 3.19}, {"member": "Si", "note": "A hydrogen-like model gives it in each method.", "r²SCAN": 0.04, "HSE06": 0.04, "DD-RSH-CAM": 0.04}, {"member": "P", "note": "It is (+2/0) in each method.", "r²SCAN": 0.21, "HSE06": 0.22, "DD-RSH-CAM": 0.24}, {"member": "K", "r²SCAN": 2.57, "HSE06": 2.44, "DD-RSH-CAM": 2.63}, {"member": "Sc", "note": "None was found in r²SCAN. It isn't settled in HSE06 and DD-RSH-CAM."}, {"member": "Ti", "note": "It rests on a trapped carrier's orbital in r²SCAN.", "r²SCAN": 0.75, "HSE06": 0.38, "DD-RSH-CAM": 0.64}, {"member": "V", "r²SCAN": 1.02, "HSE06": 1.31, "DD-RSH-CAM": 1.84}, {"member": "Cr", "r²SCAN": 1.15, "HSE06": 1.53, "DD-RSH-CAM": 2.09}, {"member": "Mn", "r²SCAN": 1.94, "HSE06": 2.44, "DD-RSH-CAM": 3.1}, {"member": "Fe", "r²SCAN": 2.59, "HSE06": 3.06, "DD-RSH-CAM": 3.47}, {"member": "Co", "r²SCAN": 2.66, "HSE06": 3.15, "DD-RSH-CAM": 3.49}, {"member": "Ni", "r²SCAN": 2.75, "HSE06": 3.19, "DD-RSH-CAM": 3.46}, {"member": "Cu", "note": "It is (+2/0) in each method.", "r²SCAN": 2.86, "HSE06": 2.79, "DD-RSH-CAM": 3.03}, {"member": "Zn", "r²SCAN": 2.95, "HSE06": 2.82, "DD-RSH-CAM": 3.06}, {"member": "Ga", "note": "It rests on a trapped carrier's orbital in r²SCAN.", "r²SCAN": 3.21, "HSE06": 3.43, "DD-RSH-CAM": 3.51}, {"member": "Ge", "note": "A hydrogen-like model gives it in each method.", "r²SCAN": 0.04, "HSE06": 0.04, "DD-RSH-CAM": 0.04}, {"member": "As", "note": "It is (+2/0) in HSE06 and DD-RSH-CAM. It isn't settled in r²SCAN.", "HSE06": 0.96, "DD-RSH-CAM": 0.94}, {"member": "Sr", "note": "It is (+3/0) in HSE06. It isn't settled in r²SCAN. In HSE06 and DD-RSH-CAM a state came from a start with a further trapped hole, which r²SCAN wasn't given. It was also given starting structures that our other runs suggested, which other members may have lacked.", "HSE06": 3.15, "DD-RSH-CAM": 3.15}, {"member": "Nb", "r²SCAN": 0.52, "HSE06": 0.6, "DD-RSH-CAM": 0.67}, {"member": "Mo", "r²SCAN": 0.73, "HSE06": 0.84, "DD-RSH-CAM": 0.85}, {"member": "Ru", "r²SCAN": 1.46, "HSE06": 1.6, "DD-RSH-CAM": 1.73}, {"member": "Rh", "r²SCAN": 1.82, "HSE06": 2.02, "DD-RSH-CAM": 2.3}, {"member": "Pd", "r²SCAN": 2.28, "HSE06": 2.55, "DD-RSH-CAM": 2.88}, {"member": "Ag", "note": "It is (+2/0) in each method.", "r²SCAN": 2.82, "HSE06": 2.7, "DD-RSH-CAM": 2.83}, {"member": "In", "note": "None was found in r²SCAN. It isn't settled in HSE06 and DD-RSH-CAM."}, {"member": "Sb", "r²SCAN": 0.92, "HSE06": 1.0, "DD-RSH-CAM": 0.98}, {"member": "Ba", "note": "None is counted, though there may be one, in r²SCAN. It isn't settled in HSE06 and DD-RSH-CAM."}, {"member": "La", "note": "It rests on a trapped carrier's orbital in r²SCAN.", "r²SCAN": 3.08, "HSE06": 3.22, "DD-RSH-CAM": 3.26}, {"member": "Ce", "r²SCAN": 1.22, "HSE06": 1.45, "DD-RSH-CAM": 1.34}, {"member": "Gd", "note": "None was found in r²SCAN. It isn't settled in HSE06 and DD-RSH-CAM. Its 4f electrons are held in the core."}, {"member": "Er", "note": "It rests on a trapped carrier's orbital in r²SCAN. Its 4f electrons are held in the core.", "r²SCAN": 3.22, "HSE06": 3.29, "DD-RSH-CAM": 3.13}, {"member": "Hf", "note": "A hydrogen-like model gives it in HSE06. It isn't settled in r²SCAN.", "HSE06": 0.04, "DD-RSH-CAM": 0.08}, {"member": "Ta", "note": "It isn't settled in r²SCAN.", "HSE06": 0.58, "DD-RSH-CAM": 0.65}, {"member": "W", "r²SCAN": 0.72, "HSE06": 0.79, "DD-RSH-CAM": 0.83}, {"member": "Re", "r²SCAN": 0.9, "HSE06": 0.96, "DD-RSH-CAM": 1.02}, {"member": "Pt", "r²SCAN": 2.15, "HSE06": 2.31, "DD-RSH-CAM": 2.49}, {"member": "Au", "note": "It is (+2/0) in HSE06 and DD-RSH-CAM.", "r²SCAN": 2.59, "HSE06": 2.61, "DD-RSH-CAM": 2.72}, {"member": "Bi", "r²SCAN": 1.41, "HSE06": 1.41, "DD-RSH-CAM": 1.37}], "agreement": {"margin": 0.05, "all methods": {"on_each_member's_sign": {"agree": 35, "disagree": 0, "too_close_to_tell": 3}, "on_each_pair's_order": {"agree": 618, "disagree": 43, "too_close_to_tell": 42}}, "DD-RSH-CAM against HSE06": {"on_each_member's_sign": {"agree": 35, "disagree": 0, "too_close_to_tell": 3}, "on_each_pair's_order": {"agree": 647, "disagree": 20, "too_close_to_tell": 36}, "mean_difference": 0.141, "mean_absolute_difference_as_percent_of_the_mean_size": 8.7, "mean_absolute_difference_in_changes_between_members_as_percent_of_their_mean_size": 15.7}, "r²SCAN against HSE06": {"on_each_member's_sign": {"agree": 32, "disagree": 0, "too_close_to_tell": 2}, "on_each_pair's_order": {"agree": 516, "disagree": 20, "too_close_to_tell": 25}, "mean_difference": -0.101, "mean_absolute_difference_as_percent_of_the_mean_size": 8.4, "mean_absolute_difference_in_changes_between_members_as_percent_of_their_mean_size": 18.3}}}, {"quantity": "the acceptor level, at which it turns negative, in eV above the valence-band top", "methods_and_checks": ["Each member is one guest atom in a supercell at one k-point, corrected for the cell's size, and usually by a larger cell in r²SCAN, which in narrow gaps has four. With VASP its structures were searched for in PBEsol and relaxed in r²SCAN, with rVV10 where that is named. The hybrids HSE06 and DD-RSH-CAM, in our DFT code, start mainly from those and from each other's, and r²SCAN's levels are set against HSE06's band edges, so the three aren't independent. Spin–orbit coupling is left out. Where an element has several sites, members may be on different ones. A value that isn't settled is left out, and the members' own records have further doubts. On 104 measured levels r²SCAN was 14% of the gap off on average, which passed our mark. It missed on 3d metals on a site and in Ge. On 105 measured levels HSE06 was 13% of the gap off on average, which passed our mark. It missed on 3d metals on a site, on interstitials and in Ge. On 98 measured levels DD-RSH-CAM was 16% of the gap off on average, which passed our mark. It missed on 3d metals on a site, on interstitials, in Ge, on single acceptors, on interstitial hydrogen and on 3d metals. The tests of the method as it's run here weren't blind: the calculation, and our rules for which values count, were refined after results on those cases had been seen, though nothing was fitted to them. In earlier blind tests against measurement, all three passed our mark on hydrogen and missed it on single donors, and r²SCAN passed it on 3d metals and missed it on single acceptors. A level in the gap is never negative, so the tally of signs says nothing here."], "members": [{"member": "Li", "note": "It is (0/−2) in HSE06.", "r²SCAN": 1.86, "HSE06": 1.97, "DD-RSH-CAM": 2.33}, {"member": "Be", "note": "It is (+1/−1) in HSE06 and DD-RSH-CAM.", "r²SCAN": 1.58, "HSE06": 1.54, "DD-RSH-CAM": 1.95}, {"member": "B", "note": "None was found in each method."}, {"member": "C", "note": "It is (+1/−1) in each method.", "r²SCAN": 2.9, "HSE06": 2.95, "DD-RSH-CAM": 3.46}, {"member": "Mg", "r²SCAN": 1.19, "HSE06": 0.97, "DD-RSH-CAM": 1.44}, {"member": "Si", "note": "None was found in each method."}, {"member": "P", "note": "None is counted, though there may be one, in each method."}, {"member": "K", "r²SCAN": 1.54, "HSE06": 1.39, "DD-RSH-CAM": 1.96}, {"member": "Sc", "note": "None was found in r²SCAN. It isn't settled in HSE06 and DD-RSH-CAM."}, {"member": "Ti", "note": "None is counted, though there may be one, in each method."}, {"member": "V", "note": "None was found in each method."}, {"member": "Cr", "r²SCAN": 3.4, "HSE06": 3.19, "DD-RSH-CAM": 3.48}, {"member": "Mn", "r²SCAN": 2.42, "HSE06": 2.1, "DD-RSH-CAM": 2.12}, {"member": "Fe", "r²SCAN": 3.23, "HSE06": 2.91, "DD-RSH-CAM": 3.64}, {"member": "Co", "r²SCAN": 2.33, "HSE06": 1.93, "DD-RSH-CAM": 2.2}, {"member": "Ni", "r²SCAN": 2.25, "HSE06": 1.82, "DD-RSH-CAM": 1.86}, {"member": "Cu", "r²SCAN": 1.8, "HSE06": 1.38, "DD-RSH-CAM": 1.64}, {"member": "Zn", "r²SCAN": 1.39, "HSE06": 1.15, "DD-RSH-CAM": 1.58}, {"member": "Ga", "note": "None was found in each method."}, {"member": "Ge", "note": "None was found in each method."}, {"member": "As", "note": "It is (0/−2) in DD-RSH-CAM. None was found in HSE06. It isn't settled in r²SCAN.", "DD-RSH-CAM": 4.23}, {"member": "Sr", "note": "It rests on a trapped carrier's orbital in r²SCAN. In HSE06 and DD-RSH-CAM a state came from a start with a further trapped hole, which r²SCAN wasn't given. It was also given starting structures that our other runs suggested, which other members may have lacked.", "r²SCAN": 1.18, "HSE06": 1.06, "DD-RSH-CAM": 1.61}, {"member": "Zr", "note": "None is counted, though there may be one, in each method."}, {"member": "Nb", "note": "None was found in each method."}, {"member": "Mo", "note": "None was found in r²SCAN.", "HSE06": 3.7, "DD-RSH-CAM": 4.14}, {"member": "Ru", "r²SCAN": 3.26, "HSE06": 3.13, "DD-RSH-CAM": 3.21}, {"member": "Rh", "r²SCAN": 2.59, "HSE06": 2.38, "DD-RSH-CAM": 2.58}, {"member": "Pd", "r²SCAN": 2.05, "HSE06": 1.81, "DD-RSH-CAM": 2.22}, {"member": "Ag", "r²SCAN": 1.65, "HSE06": 1.41, "DD-RSH-CAM": 1.9}, {"member": "Cd", "r²SCAN": 1.22, "HSE06": 0.98, "DD-RSH-CAM": 1.43}, {"member": "In", "note": "None was found in r²SCAN. It isn't settled in HSE06 and DD-RSH-CAM."}, {"member": "Sn", "note": "None is counted, though there may be one, in each method."}, {"member": "Sb", "note": "None was found in each method."}, {"member": "Ba", "r²SCAN": 1.56, "HSE06": 1.37, "DD-RSH-CAM": 1.91}, {"member": "La", "note": "None was found in each method."}, {"member": "Ce", "note": "None was found in each method."}, {"member": "Gd", "note": "None was found in r²SCAN. It isn't settled in HSE06 and DD-RSH-CAM. Its 4f electrons are held in the core."}, {"member": "Er", "note": "None was found in each method. Its 4f electrons are held in the core."}, {"member": "Hf", "note": "None is counted, though there may be one, in each method."}, {"member": "Ta", "note": "None was found in HSE06 and DD-RSH-CAM. It isn't settled in r²SCAN."}, {"member": "W", "note": "None was found in each method."}, {"member": "Re", "note": "It is (0/−2) in each method.", "r²SCAN": 3.51, "HSE06": 3.47, "DD-RSH-CAM": 3.97}, {"member": "Pt", "r²SCAN": 2.19, "HSE06": 2.03, "DD-RSH-CAM": 2.49}, {"member": "Au", "r²SCAN": 1.75, "HSE06": 1.57, "DD-RSH-CAM": 2.06}, {"member": "Bi", "r²SCAN": 3.69, "HSE06": 3.62, "DD-RSH-CAM": 4.07}], "agreement": {"margin": 0.05, "all methods": {"on_each_member's_sign": {"agree": 24, "disagree": 0}, "on_each_pair's_order": {"agree": 238, "disagree": 22, "too_close_to_tell": 16}}, "HSE06 against DD-RSH-CAM": {"on_each_member's_sign": {"agree": 24, "disagree": 0}, "on_each_pair's_order": {"agree": 246, "disagree": 10, "too_close_to_tell": 20}, "mean_difference": -0.393, "mean_absolute_difference_as_percent_of_the_mean_size": 15.9, "mean_absolute_difference_in_changes_between_members_as_percent_of_their_mean_size": 19.5}, "r²SCAN against DD-RSH-CAM": {"on_each_member's_sign": {"agree": 23, "disagree": 0}, "on_each_pair's_order": {"agree": 217, "disagree": 20, "too_close_to_tell": 16}, "mean_difference": -0.199, "mean_absolute_difference_as_percent_of_the_mean_size": 12.1, "mean_absolute_difference_in_changes_between_members_as_percent_of_their_mean_size": 31.9}}}, {"quantity": "formation energy from the elements at 0 K, with the Fermi level in mid-gap, in eV", "methods_and_checks": ["The guest comes from its element at 0 K, and any atom that it replaces returns to its own, so no compound limits their chemical potentials. The Fermi level is in the middle of HSE06's gap, and each method has its own lowest charge there. The elements have r²SCAN's structures and magnetic orders in each method, but for weak moments and moves worth under 0.05 eV, and any change that r²SCAN found in a larger supercell is added in each. Unless it's noted otherwise, the r²SCAN and rev-vdW-DF2 values are VASP's, shifted by our DFT code's difference from it on single points in r²SCAN. The HSE06 value comes from the same code and supercells as its levels, with no dispersion forces. The rev-vdW-DF2 value comes from single points in VASP on r²SCAN's structures and spins, at each charge within 0.5 eV of the lowest in r²SCAN. HSE06's and rev-vdW-DF2's formation energies haven't been checked against measurements."], "members": [{"member": "Li", "note": "HSE06's value rests on elemental Y, and a hybrid is poorly suited to a metal with partly filled d bands.", "r²SCAN": 3.08, "HSE06": 3.19, "rev-vdW-DF2": 2.67}, {"member": "Be", "note": "HSE06's value rests on elemental Y, and a hybrid is poorly suited to a metal with partly filled d bands.", "r²SCAN": 0.91, "HSE06": 0.95, "rev-vdW-DF2": 0.57}, {"member": "B", "note": "HSE06's value rests on elemental Y, and a hybrid is poorly suited to a metal with partly filled d bands.", "r²SCAN": 0.91, "HSE06": 0.92, "rev-vdW-DF2": 0.66}, {"member": "C", "note": "HSE06's value rests on elemental Y, and a hybrid is poorly suited to a metal with partly filled d bands.", "r²SCAN": 3.76, "HSE06": 3.69, "rev-vdW-DF2": 3.46}, {"member": "Mg", "note": "HSE06's value rests on elemental Y, and a hybrid is poorly suited to a metal with partly filled d bands.", "r²SCAN": 0.93, "HSE06": 1.04, "rev-vdW-DF2": 0.8}, {"member": "Si", "note": "HSE06's value rests on elemental Y, and a hybrid is poorly suited to a metal with partly filled d bands.", "r²SCAN": -1.55, "HSE06": -1.51, "rev-vdW-DF2": -1.51}, {"member": "P", "note": "HSE06's value rests on elemental Y, and a hybrid is poorly suited to a metal with partly filled d bands.", "r²SCAN": 0.13, "HSE06": 0.1, "rev-vdW-DF2": 0.27}, {"member": "K", "note": "The charge in mid-gap is −1 in r²SCAN, −2 in rev-vdW-DF2.", "r²SCAN": 7.51, "rev-vdW-DF2": 7.16}, {"member": "Sc", "note": "HSE06's value rests on elemental Sc and Y, and a hybrid is poorly suited to a metal with partly filled d bands.", "r²SCAN": -1.38, "HSE06": -1.4, "rev-vdW-DF2": -1.36}, {"member": "Ti", "note": "HSE06's value rests on elemental Ti and Y, and a hybrid is poorly suited to a metal with partly filled d bands.", "r²SCAN": -1.98, "HSE06": -1.98, "rev-vdW-DF2": -1.83}, {"member": "V", "note": "HSE06's value rests on elemental V and Y, and a hybrid is poorly suited to a metal with partly filled d bands.", "r²SCAN": -0.44, "HSE06": -0.77, "rev-vdW-DF2": -0.13}, {"member": "Cr", "note": "HSE06's value rests on elemental Cr and Y, and a hybrid is poorly suited to a magnetic metal.", "r²SCAN": 0.74, "HSE06": 1.02, "rev-vdW-DF2": 0.9}, {"member": "Mn", "note": "The charge in mid-gap is 0 in r²SCAN, 0 in HSE06, +1 in rev-vdW-DF2. HSE06's value rests on elemental Mn and Y, and a hybrid is poorly suited to a magnetic metal.", "r²SCAN": 1.4, "HSE06": 1.23, "rev-vdW-DF2": 1.61}, {"member": "Fe", "note": "HSE06's value rests on elemental Fe and Y, and a hybrid is poorly suited to a magnetic metal.", "r²SCAN": 1.88, "HSE06": 1.44, "rev-vdW-DF2": 2.23}, {"member": "Co", "note": "HSE06's value rests on elemental Co and Y, and a hybrid is poorly suited to a magnetic metal.", "r²SCAN": 2.78, "HSE06": 2.24, "rev-vdW-DF2": 3.15}, {"member": "Ni", "note": "The charge in mid-gap is 0 in r²SCAN, −1 in HSE06, 0 in rev-vdW-DF2. HSE06's value rests on elemental Ni and Y, and a hybrid is poorly suited to a magnetic metal.", "r²SCAN": 3.25, "HSE06": 2.94, "rev-vdW-DF2": 3.5}, {"member": "Cu", "note": "HSE06's value rests on elemental Y, and a hybrid is poorly suited to a metal with partly filled d bands.", "r²SCAN": 4.3, "HSE06": 4.2, "rev-vdW-DF2": 4.12}, {"member": "Zn", "note": "HSE06's value rests on elemental Y, and a hybrid is poorly suited to a metal with partly filled d bands.", "r²SCAN": 2.28, "HSE06": 2.29, "rev-vdW-DF2": 2.15}, {"member": "Ga", "note": "HSE06's value rests on elemental Y, and a hybrid is poorly suited to a metal with partly filled d bands.", "r²SCAN": 0.51, "HSE06": 0.53, "rev-vdW-DF2": 0.51}, {"member": "Ge", "note": "HSE06's value rests on elemental Y, and a hybrid is poorly suited to a metal with partly filled d bands.", "r²SCAN": 0.8, "HSE06": 0.78, "rev-vdW-DF2": 0.86}, {"member": "As", "note": "HSE06's value rests on elemental Y, and a hybrid is poorly suited to a metal with partly filled d bands.", "HSE06": 2.48}, {"member": "Sr", "note": "HSE06's value rests on elemental Y, and a hybrid is poorly suited to a metal with partly filled d bands. In HSE06 and DD-RSH-CAM a state came from a start with a further trapped hole, which r²SCAN wasn't given. It was also given starting structures that our other runs suggested, which other members may have lacked.", "r²SCAN": 3.9, "HSE06": 3.97, "rev-vdW-DF2": 3.6}, {"member": "Zr", "note": "HSE06's value rests on elemental Y and Zr, and a hybrid is poorly suited to a metal with partly filled d bands.", "r²SCAN": -1.35, "HSE06": -1.3, "rev-vdW-DF2": -1.15}, {"member": "Nb", "note": "HSE06's value rests on elemental Nb and Y, and a hybrid is poorly suited to a metal with partly filled d bands.", "r²SCAN": -0.24, "HSE06": -0.13, "rev-vdW-DF2": 0.01}, {"member": "Mo", "note": "HSE06's value rests on elemental Mo and Y, and a hybrid is poorly suited to a metal with partly filled d bands.", "r²SCAN": 1.94, "HSE06": 2.12, "rev-vdW-DF2": 2.12}, {"member": "Ru", "note": "HSE06's value rests on elemental Ru and Y, and a hybrid is poorly suited to a metal with partly filled d bands.", "r²SCAN": 4.09, "HSE06": 3.91, "rev-vdW-DF2": 4.12}, {"member": "Rh", "note": "The charge in mid-gap is +1 in r²SCAN, 0 in HSE06, 0 in rev-vdW-DF2. HSE06's value rests on elemental Rh and Y, and a hybrid is poorly suited to a metal with partly filled d bands.", "r²SCAN": 4.72, "HSE06": 4.5, "rev-vdW-DF2": 4.57}, {"member": "Pd", "note": "The charge in mid-gap is 0 in r²SCAN, −1 in HSE06, 0 in rev-vdW-DF2. HSE06's value rests on elemental Pd and Y, and a hybrid is poorly suited to a metal with partly filled d bands.", "r²SCAN": 5.5, "HSE06": 5.46, "rev-vdW-DF2": 5.4}, {"member": "Ag", "note": "HSE06's value rests on elemental Y, and a hybrid is poorly suited to a metal with partly filled d bands.", "r²SCAN": 5.98, "HSE06": 6.14, "rev-vdW-DF2": 5.62}, {"member": "Cd", "r²SCAN": 3.83, "rev-vdW-DF2": 3.67}, {"member": "In", "note": "HSE06's value rests on elemental Y, and a hybrid is poorly suited to a metal with partly filled d bands.", "r²SCAN": 2.16, "HSE06": 2.29, "rev-vdW-DF2": 2.26}, {"member": "Sn", "note": "HSE06's value rests on elemental Y, and a hybrid is poorly suited to a metal with partly filled d bands.", "r²SCAN": 2.1, "HSE06": 2.17, "rev-vdW-DF2": 2.11}, {"member": "Sb", "note": "HSE06's value rests on elemental Y, and a hybrid is poorly suited to a metal with partly filled d bands.", "r²SCAN": 3.43, "HSE06": 3.49, "rev-vdW-DF2": 3.59}, {"member": "Ba", "r²SCAN": 5.67, "rev-vdW-DF2": 5.24}, {"member": "La", "note": "HSE06's value rests on elemental La and Y, and a hybrid is poorly suited to a metal with partly filled d bands.", "r²SCAN": 1.81, "HSE06": 1.79, "rev-vdW-DF2": 1.8}, {"member": "Ce", "note": "HSE06's value rests on elemental Ce and Y, and a hybrid is poorly suited to a metal with partly filled d bands.", "r²SCAN": 0.66, "HSE06": 0.2, "rev-vdW-DF2": 0.89}, {"member": "Gd", "note": "HSE06's value rests on elemental Y, and a hybrid is poorly suited to a metal with partly filled d bands. The 4f electrons of Gd are held in the core, in the metal too, which may move all these values alike by some tenths of an eV. Its 4f electrons are held in the core.", "r²SCAN": 0.44, "HSE06": 0.53, "rev-vdW-DF2": 0.54}, {"member": "Er", "note": "HSE06's value rests on elemental Y, and a hybrid is poorly suited to a metal with partly filled d bands. The shift of VASP's values is 0.25 eV upwards. The 4f electrons of Er are held in the core, in the metal too, which may move all these values alike by some tenths of an eV. Its 4f electrons are held in the core.", "r²SCAN": -0.2, "HSE06": -0.04, "rev-vdW-DF2": -0.04}, {"member": "Hf", "note": "HSE06's value rests on elemental Hf and Y, and a hybrid is poorly suited to a metal with partly filled d bands.", "r²SCAN": -1.68, "HSE06": -1.52, "rev-vdW-DF2": -1.4}, {"member": "Ta", "note": "HSE06's value rests on elemental Ta and Y, and a hybrid is poorly suited to a metal with partly filled d bands.", "HSE06": -0.52}, {"member": "W", "note": "HSE06's value rests on elemental W and Y, and a hybrid is poorly suited to a metal with partly filled d bands. The shift of VASP's values is 0.22 eV downwards.", "r²SCAN": 2.06, "HSE06": 2.28, "rev-vdW-DF2": 2.24}, {"member": "Re", "note": "The charge in mid-gap is +2 in r²SCAN, +2 in HSE06, +1 in rev-vdW-DF2. HSE06's value rests on elemental Re and Y, and a hybrid is poorly suited to a metal with partly filled d bands. The shift of VASP's values is 0.28 eV downwards.", "r²SCAN": 3.42, "HSE06": 3.61, "rev-vdW-DF2": 3.62}, {"member": "Pt", "note": "HSE06's value rests on elemental Pt and Y, and a hybrid is poorly suited to a metal with partly filled d bands.", "r²SCAN": 5.41, "HSE06": 5.4, "rev-vdW-DF2": 5.18}, {"member": "Au", "note": "HSE06's value rests on elemental Y, and a hybrid is poorly suited to a metal with partly filled d bands.", "r²SCAN": 6.21, "HSE06": 6.32, "rev-vdW-DF2": 5.85}, {"member": "Pb", "note": "HSE06's value rests on elemental Y, and a hybrid is poorly suited to a metal with partly filled d bands.", "r²SCAN": 4.33, "HSE06": 4.47, "rev-vdW-DF2": 4.34}, {"member": "Bi", "note": "HSE06's value rests on elemental Y, and a hybrid is poorly suited to a metal with partly filled d bands.", "r²SCAN": 5.47, "HSE06": 5.66, "rev-vdW-DF2": 5.29}], "agreement": {"margin": 0.1, "all methods": {"on_each_member's_sign": {"agree": 41, "disagree": 0, "too_close_to_tell": 3}, "on_each_pair's_order": {"agree": 878, "disagree": 19, "too_close_to_tell": 49}}, "rev-vdW-DF2 against r²SCAN": {"on_each_member's_sign": {"agree": 42, "disagree": 0, "too_close_to_tell": 2}, "on_each_pair's_order": {"agree": 888, "disagree": 13, "too_close_to_tell": 45}, "mean_difference": -0.005, "mean_absolute_difference_as_percent_of_the_mean_size": 7.3, "mean_absolute_difference_in_changes_between_members_as_percent_of_their_mean_size": 9.5}, "HSE06 against r²SCAN": {"on_each_member's_sign": {"agree": 39, "disagree": 0, "too_close_to_tell": 2}, "on_each_pair's_order": {"agree": 784, "disagree": 3, "too_close_to_tell": 33}, "mean_difference": -0.0061, "mean_absolute_difference_as_percent_of_the_mean_size": 5.7, "mean_absolute_difference_in_changes_between_members_as_percent_of_their_mean_size": 7.8}}}, {"quantity": "its charge with the Fermi level in mid-gap", "methods_and_checks": ["Each member is one guest atom in a supercell at one k-point, corrected for the cell's size, and usually by a larger cell in r²SCAN, which in narrow gaps has four. With VASP its structures were searched for in PBEsol and relaxed in r²SCAN, with rVV10 where that is named. The hybrids HSE06 and DD-RSH-CAM, in our DFT code, start mainly from those and from each other's, and r²SCAN's levels are set against HSE06's band edges, so the three aren't independent. Spin–orbit coupling is left out. Where an element has several sites, members may be on different ones. A value that isn't settled is left out, and the members' own records have further doubts. On 104 measured levels r²SCAN was 14% of the gap off on average, which passed our mark. It missed on 3d metals on a site and in Ge. On 105 measured levels HSE06 was 13% of the gap off on average, which passed our mark. It missed on 3d metals on a site, on interstitials and in Ge. On 98 measured levels DD-RSH-CAM was 16% of the gap off on average, which passed our mark. It missed on 3d metals on a site, on interstitials, in Ge, on single acceptors, on interstitial hydrogen and on 3d metals. The tests of the method as it's run here weren't blind: the calculation, and our rules for which values count, were refined after results on those cases had been seen, though nothing was fitted to them. In earlier blind tests against measurement, all three passed our mark on hydrogen and missed it on single donors, and r²SCAN passed it on 3d metals and missed it on single acceptors. In the tallies, a charge of 0 or two equal charges count as too close to tell."], "members": [{"member": "Li", "r²SCAN": 0.0, "HSE06": 0.0, "DD-RSH-CAM": 0.0}, {"member": "Be", "r²SCAN": -1.0, "HSE06": -1.0, "DD-RSH-CAM": -1.0}, {"member": "B", "r²SCAN": 0.0, "HSE06": 0.0, "DD-RSH-CAM": 0.0}, {"member": "C", "r²SCAN": 1.0, "HSE06": 1.0, "DD-RSH-CAM": 1.0}, {"member": "Mg", "r²SCAN": -1.0, "HSE06": -1.0, "DD-RSH-CAM": -1.0}, {"member": "Si", "r²SCAN": 1.0, "HSE06": 1.0, "DD-RSH-CAM": 1.0}, {"member": "P", "r²SCAN": 2.0, "HSE06": 2.0, "DD-RSH-CAM": 2.0}, {"member": "K", "r²SCAN": -1.0}, {"member": "Sc", "r²SCAN": 0.0, "HSE06": 0.0, "DD-RSH-CAM": 0.0}, {"member": "Ti", "r²SCAN": 1.0, "HSE06": 1.0, "DD-RSH-CAM": 1.0}, {"member": "V", "r²SCAN": 1.0, "HSE06": 1.0, "DD-RSH-CAM": 1.0}, {"member": "Cr", "r²SCAN": 1.0, "HSE06": 1.0, "DD-RSH-CAM": 1.0}, {"member": "Mn", "r²SCAN": 0.0, "HSE06": 0.0, "DD-RSH-CAM": -1.0}, {"member": "Fe", "r²SCAN": 0.0, "HSE06": 0.0, "DD-RSH-CAM": 0.0}, {"member": "Co", "r²SCAN": 0.0, "HSE06": 0.0, "DD-RSH-CAM": 0.0}, {"member": "Ni", "r²SCAN": 0.0, "HSE06": -1.0, "DD-RSH-CAM": -1.0}, {"member": "Cu", "r²SCAN": -1.0, "HSE06": -1.0, "DD-RSH-CAM": -1.0}, {"member": "Zn", "r²SCAN": -1.0, "HSE06": -1.0, "DD-RSH-CAM": -1.0}, {"member": "Ga", "r²SCAN": 0.0, "HSE06": 0.0, "DD-RSH-CAM": 0.0}, {"member": "Ge", "r²SCAN": 1.0, "HSE06": 1.0, "DD-RSH-CAM": 1.0}, {"member": "As", "HSE06": 2.0, "DD-RSH-CAM": 2.0}, {"member": "Sr", "note": "In HSE06 and DD-RSH-CAM a state came from a start with a further trapped hole, which r²SCAN wasn't given. It was also given starting structures that our other runs suggested, which other members may have lacked.", "r²SCAN": -1.0, "HSE06": -1.0, "DD-RSH-CAM": -1.0}, {"member": "Zr", "r²SCAN": 1.0, "HSE06": 1.0, "DD-RSH-CAM": 1.0}, {"member": "Nb", "r²SCAN": 2.0, "HSE06": 2.0, "DD-RSH-CAM": 2.0}, {"member": "Mo", "r²SCAN": 2.0, "HSE06": 2.0, "DD-RSH-CAM": 2.0}, {"member": "Ru", "r²SCAN": 1.0, "HSE06": 1.0, "DD-RSH-CAM": 1.0}, {"member": "Rh", "r²SCAN": 1.0, "HSE06": 0.0, "DD-RSH-CAM": 0.0}, {"member": "Pd", "r²SCAN": 0.0, "HSE06": -1.0, "DD-RSH-CAM": 0.0}, {"member": "Ag", "r²SCAN": -1.0, "HSE06": -1.0, "DD-RSH-CAM": -1.0}, {"member": "Cd", "r²SCAN": -1.0}, {"member": "In", "r²SCAN": 0.0, "HSE06": 0.0, "DD-RSH-CAM": 0.0}, {"member": "Sn", "r²SCAN": 1.0, "HSE06": 1.0, "DD-RSH-CAM": 1.0}, {"member": "Sb", "r²SCAN": 2.0, "HSE06": 2.0, "DD-RSH-CAM": 2.0}, {"member": "Ba", "r²SCAN": -1.0}, {"member": "La", "r²SCAN": 0.0, "HSE06": 0.0, "DD-RSH-CAM": 0.0}, {"member": "Ce", "r²SCAN": 1.0, "HSE06": 1.0, "DD-RSH-CAM": 1.0}, {"member": "Gd", "note": "Its 4f electrons are held in the core.", "r²SCAN": 0.0, "HSE06": 0.0, "DD-RSH-CAM": 0.0}, {"member": "Er", "note": "Its 4f electrons are held in the core.", "r²SCAN": 0.0, "HSE06": 0.0, "DD-RSH-CAM": 0.0}, {"member": "Hf", "r²SCAN": 1.0, "HSE06": 1.0, "DD-RSH-CAM": 1.0}, {"member": "Ta", "HSE06": 2.0, "DD-RSH-CAM": 2.0}, {"member": "W", "r²SCAN": 2.0, "HSE06": 2.0, "DD-RSH-CAM": 2.0}, {"member": "Re", "r²SCAN": 2.0, "HSE06": 2.0, "DD-RSH-CAM": 2.0}, {"member": "Pt", "r²SCAN": 0.0, "HSE06": 0.0, "DD-RSH-CAM": 0.0}, {"member": "Au", "r²SCAN": -1.0, "HSE06": -1.0, "DD-RSH-CAM": -1.0}, {"member": "Pb", "r²SCAN": 1.0, "HSE06": 1.0, "DD-RSH-CAM": 1.0}, {"member": "Bi", "r²SCAN": 1.0, "HSE06": 1.0, "DD-RSH-CAM": 2.0}], "agreement": {"all methods": {"on_each_member's_sign": {"agree": 28, "disagree": 0, "too_close_to_tell": 15}, "on_each_pair's_order": {"agree": 630, "disagree": 1, "too_close_to_tell": 272}}, "HSE06 against r²SCAN": {"on_each_member's_sign": {"agree": 26, "disagree": 0, "too_close_to_tell": 15}, "on_each_pair's_order": {"agree": 576, "disagree": 0, "too_close_to_tell": 244}, "mean_difference": -0.0732, "mean_absolute_difference_as_percent_of_the_mean_size": 9.1, "mean_absolute_difference_in_changes_between_members_as_percent_of_their_mean_size": 13.1}, "DD-RSH-CAM against r²SCAN": {"on_each_member's_sign": {"agree": 26, "disagree": 0, "too_close_to_tell": 15}, "on_each_pair's_order": {"agree": 570, "disagree": 0, "too_close_to_tell": 250}, "mean_difference": -0.0488, "mean_absolute_difference_as_percent_of_the_mean_size": 12.1, "mean_absolute_difference_in_changes_between_members_as_percent_of_their_mean_size": 17.7}}}, {"quantity": "the distance from the guest to its nearest atom at that charge, in Å", "methods_and_checks": ["It is VASP's, in the first supercell, after a search in PBEsol, and wasn't checked against measurement. Each functional relaxes from the last one's structure, and stops once it's predicted to gain under 8 meV more (16 in r²SCAN, after its first step), so distances may be a few hundredths of an Å off its own minimum, or still the last one's."], "members": [{"member": "Li", "r²SCAN": 1.93}, {"member": "Be", "r²SCAN": 1.78}, {"member": "B", "r²SCAN": 1.51}, {"member": "C", "r²SCAN": 1.39}, {"member": "Mg", "r²SCAN": 2.01}, {"member": "Si", "r²SCAN": 1.75}, {"member": "P", "r²SCAN": 1.66}, {"member": "K", "r²SCAN": 2.26}, {"member": "Sc", "r²SCAN": 2.01}, {"member": "Ti", "r²SCAN": 1.88}, {"member": "V", "r²SCAN": 1.86}, {"member": "Cr", "r²SCAN": 1.83}, {"member": "Mn", "r²SCAN": 1.89}, {"member": "Fe", "r²SCAN": 1.92}, {"member": "Co", "r²SCAN": 1.9}, {"member": "Ni", "r²SCAN": 1.89}, {"member": "Cu", "r²SCAN": 1.94}, {"member": "Zn", "r²SCAN": 1.99}, {"member": "Ga", "r²SCAN": 1.92}, {"member": "Ge", "r²SCAN": 1.86}, {"member": "Sr", "note": "In HSE06 and DD-RSH-CAM a state came from a start with a further trapped hole, which r²SCAN wasn't given. It was also given starting structures that our other runs suggested, which other members may have lacked.", "r²SCAN": 2.27}, {"member": "Zr", "r²SCAN": 2.01}, {"member": "Nb", "r²SCAN": 1.9}, {"member": "Mo", "r²SCAN": 1.89}, {"member": "Ru", "r²SCAN": 1.94}, {"member": "Rh", "r²SCAN": 1.95}, {"member": "Pd", "r²SCAN": 2.06}, {"member": "Ag", "r²SCAN": 2.12}, {"member": "Cd", "r²SCAN": 2.16}, {"member": "In", "r²SCAN": 2.08}, {"member": "Sn", "r²SCAN": 2.01}, {"member": "Sb", "r²SCAN": 1.94}, {"member": "Ba", "r²SCAN": 2.35}, {"member": "La", "r²SCAN": 2.22}, {"member": "Ce", "r²SCAN": 2.11}, {"member": "Gd", "note": "Its 4f electrons are held in the core.", "r²SCAN": 2.15}, {"member": "Er", "note": "Its 4f electrons are held in the core.", "r²SCAN": 2.11}, {"member": "Hf", "r²SCAN": 1.98}, {"member": "W", "r²SCAN": 1.89}, {"member": "Re", "r²SCAN": 1.92}, {"member": "Pt", "r²SCAN": 1.99}, {"member": "Au", "r²SCAN": 2.08}, {"member": "Pb", "r²SCAN": 2.1}, {"member": "Bi", "r²SCAN": 2.13}]}]}